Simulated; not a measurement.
{"material": "Pm-3m SrTiO₃(100) on I4/mmm Sr₂ZnN₂(001)", "family": "junctions of semiconductors and insulators", "design": {"substrate": "Sr2ZnN2", "film": "SrTiO3", "fit": 1}, "method": "One abrupt interface between two stoichiometric slabs in vacuum, at 0 K, with the film strained to the substrate. Indices are on the axes of each space group's standard setting. Each crystal was relaxed beforehand in r²SCAN+rVV10 in VASP. The learned potential PET-MAD ranked its faces and endings, and with D3 chose the arrangement, and but for magnetic metals and some other magnets set the film's thinning and inner displacements and each slab's far face, which DFT holds as they are. r²SCAN+rVV10 in our DFT code (PAW, 480 eV, dipole correction) relaxed up to 6 Å on each side of the interface, and the same atoms of each slab alone, for up to three pairs of endings. The values are those of the pair with the highest work of separation less the cost of its two cuts, which is the potential's less what the bare slabs gain in DFT. Band edges are those of the unstrained bulk crystals in HSE06, plus any spin–orbit shift from r²SCAN in VASP, lined up by the atoms' potentials in each slab's middle, and followed to the interface along any field there.", "check_against_measurements": {"summary": "The valence offsets were compared with published measurements on 103 pairs, whatever face was measured, and the conduction offsets on 40, many of them derived from measured gaps. They were 0.91 and 0.93 eV off (root mean square). Half of the valence offsets were within 0.38 eV, but 19 missed by over 1 eV, and the worst by 3.9 eV. Sorted afterwards, those with a face that is said to be made neutral by a partly filled plane, or with a warning of a field, did no better than predicting no change, and those with a gap of over 6 eV were about 1.2 eV off. The work and the dipole are unchecked. About a fifth of the library was added after this comparison: most of its magnets, ordered alloys and semimetals, every crystal of over 24 atoms, and those with Pr, Nd or a noble gas.", "properties": {"valence offset": {"bar": "missed, with a mean error in a change of 0.92 eV, against a bar of 0.35 and 1.76 for predicting no change", "least_change_taken_as_resolved": "0.95 eV"}, "conduction offset": {"bar": "missed, with a mean error in a change of 0.70 eV, against a bar of 0.35 and 1.42 for predicting no change", "least_change_taken_as_resolved": "0.95 eV"}}}, "known_limit": "Our DFT code often warns that a k-mesh, which is shifted off Γ, lacks the crystal's symmetry. For 107 bulk crystals with that warning, the HSE06 gaps were within 0.1 eV of VASP's. Its effect on the slabs is untested.", "warnings": ["Nothing tests how far the two crystals would react in time, or whether this interface could be grown. Other faces, endings or oxygen contents can give very different values."], "caution": "Some of these results are doubtful; see the notes after them.", "substrate": {"formula": "Sr2ZnN2", "space_group": "I4/mmm", "lattice_lengths_A": [3.841, 3.841, 12.784], "face": "(001)", "cells_in_the_ending": 1, "outer_planes_before_relaxing": "SrN, Zn at 2.0 Å", "on_the_relaxed_bare_face": "each element's outermost atom lies at a depth of 0.0 Å for Sr, 0.2 Å for N and 2.1 Å for Zn", "hse06_gap_eV": 1.62, "r2scan_rvv10_gap_without_spin_orbit_coupling_eV": 1.08, "spin_orbit_coupling_included": true, "bare_ionisation_energy_eV": 2.22, "bare_electron_affinity_eV": 0.6}, "film": {"formula": "SrTiO3", "space_group": "Pm-3m", "lattice_lengths_A": [3.902, 3.902, 3.902], "face": "(100)", "cells_in_the_ending": 1, "outer_planes_before_relaxing": "TiO₂, SrO at 2.0 Å", "on_the_relaxed_bare_face": "each element's outermost atom lies at a depth of 0.0 Å for O, 0.1 Å for Ti and 1.8 Å for Sr", "note": "The lattice lengths are the unstrained crystal's, and the bare levels the strained film's.", "hse06_gap_eV": 3.34, "r2scan_rvv10_gap_without_spin_orbit_coupling_eV": 2.27, "spin_orbit_coupling_included": true, "bare_ionisation_energy_eV": 7.11, "bare_electron_affinity_eV": 3.78}, "fit": "1 cell of SrTiO₃(100) on 1 of Sr₂ZnN₂(001), with [001] along [010], in 14.8 Å² and 45 atoms; the film is strained by −1.6% and −1.6% in the plane and +1.2% along its normal", "values": {"valence_offset_eV": -1.09, "conduction_offset_eV": 0.62, "work_of_separation_J_per_m2": 3.28, "shortest_distance_across_A": 2.05, "interface_dipole_eV": 3.8, "alignment": "straddling (type I), with the lower conduction edge in Sr₂ZnN₂ and the higher valence edge in Sr₂ZnN₂"}, "standard_errors": {}, "definitions": {"valence_offset_eV": "The film's valence edge less the substrate's.", "conduction_offset_eV": "The film's conduction edge less the substrate's.", "work_of_separation_J_per_m2": "The energy to part the interface into two relaxed slabs, with the film still strained.", "shortest_distance_across_A": "The shortest distance between an atom of the substrate and one of the film.", "interface_dipole_eV": "How far joining raises the film's levels against the substrate's, from where a common vacuum level puts them."}, "search": ["the learned potential PET-MAD, with D3's dispersion, relaxed 32 placings of 2 pairs of endings, and has a work of separation of 3.35 J/m² for this one", "Sr₂ZnN₂ ends, before relaxing and in one cell of its face, in SrN, Zn at 2.0 Å", "SrTiO₃ ends, before relaxing and in one cell of its face, in TiO₂, SrO at 2.0 Å"], "other_endings": [], "bonding": "shortest distance across 2.05 Å (Ti–N, the film's atom first); contacts within 1.17 times their covalent radii and 0.7 Å of both atoms' shortest: Ti–N 6.8 per nm² at 2.05 Å, O–Sr 27.1 per nm² at 2.59–2.60 Å", "structure": {"cell_A": [[3.841, 0.0, 0.0], [0.0, 3.841, 0.0], [0.0, 0.0, 56.0]], "symbols": "Sr N Zn N Sr Sr N Zn N Sr Sr N Zn N Sr Sr N Zn N Sr Sr O Ti O O Sr O Ti O O Sr O Ti O O Sr O Ti O O Sr O Ti O O", "substrate_atoms": 20, "positions_from_the_learned_potential_A": [[0.01, 0.0, 6.58], [1.92, 1.92, 6.87], [1.92, 1.92, 8.69], [1.92, 1.92, 10.51], [3.84, 3.84, 10.69], [1.92, 1.92, 13.04], [3.84, 3.84, 13.23], [3.84, 3.84, 15.06], [3.84, 3.84, 16.89], [1.92, 1.92, 17.08], [3.84, 3.84, 19.43], [1.92, 1.92, 19.62], [1.92, 1.92, 21.45], [1.92, 1.92, 23.28], [3.84, 3.84, 23.47], [1.92, 1.92, 25.8], [3.84, 3.84, 26.01], [0.06, 0.0, 27.81], [0.13, 0.01, 29.62], [2.04, 1.93, 29.99], [2.05, 1.93, 49.24], [0.12, 0.01, 49.42], [0.13, 0.01, 47.5], [0.12, 1.93, 47.46], [2.05, 0.01, 47.46], [2.05, 1.93, 45.44], [0.13, 0.01, 45.47], [0.13, 0.01, 43.52], [0.13, 1.93, 43.52], [2.05, 0.01, 43.52], [2.05, 1.93, 41.55], [0.13, 0.01, 41.55], [0.13, 0.01, 39.57], [0.13, 1.93, 39.57], [2.05, 0.01, 39.57], [2.05, 1.93, 37.6], [0.13, 0.01, 37.6], [0.12, 0.01, 35.6], [0.13, 1.93, 35.64], [2.05, 0.01, 35.64], [2.04, 1.93, 33.71], [0.13, 0.01, 33.67], [0.12, 0.0, 31.62], [0.13, 1.93, 31.72], [2.05, 0.01, 31.73]], "relaxed_positions_A": [[0.01, 0.0, 6.58], [1.92, 1.92, 6.87], [1.92, 1.92, 8.69], [1.92, 1.92, 10.51], [3.84, 3.84, 10.69], [1.92, 1.92, 13.04], [3.84, 3.84, 13.23], [3.84, 3.84, 15.06], [3.84, 3.84, 16.89], [1.92, 1.92, 17.08], [3.84, 3.84, 19.43], [1.92, 1.92, 19.62], [1.92, 1.92, 21.45], [1.92, 1.92, 23.28], [3.84, 3.84, 23.47], [1.93, 1.92, 25.81], [3.85, 3.84, 26.0], [0.05, 0.0, 27.81], [0.1, 0.01, 29.61], [2.01, 1.93, 29.98], [2.03, 1.93, 49.25], [0.1, 0.0, 49.43], [0.1, 0.01, 47.51], [0.1, 1.93, 47.47], [2.02, 0.0, 47.47], [2.03, 1.93, 45.45], [0.1, 0.01, 45.49], [0.1, 0.01, 43.53], [0.1, 1.93, 43.53], [2.02, 0.01, 43.53], [2.02, 1.93, 41.56], [0.1, 0.01, 41.56], [0.1, 0.01, 39.58], [0.1, 1.93, 39.58], [2.02, 0.01, 39.58], [2.02, 1.93, 37.61], [0.1, 0.01, 37.61], [0.1, 0.01, 35.64], [0.1, 1.93, 35.64], [2.02, 0.01, 35.64], [2.02, 1.93, 33.72], [0.1, 0.01, 33.67], [0.1, 0.01, 31.66], [0.1, 1.93, 31.72], [2.02, 0.01, 31.72]], "largest_force_eV_per_A": 0.03}, "notes_on_the_results": {"warnings": ["Alone, the slab of Sr₂ZnN₂ has states deep in its gap, as a face that isn't fully reconstructed does. Its bare levels, the dipole and the work may therefore be far from a real surface's, and so may the line-up where the crystals hardly bond."]}, "run_times": ["structure search with the learned potential PET-MAD and D3 (45 atoms): 101 s on 16 vCPUs (Intel Xeon).", "r²SCAN+rVV10 potentials and edges of a bulk crystal in our DFT code, 2 runs (5 atoms): 4 s each on 16 vCPUs (AMD EPYC).", "HSE06 band edges of a bulk crystal in our DFT code, 2 runs (5 atoms): 5 to 6 s each on 16 vCPUs (AMD EPYC, Intel Xeon).", "r²SCAN+rVV10 relaxation of a slab in our DFT code, 3 runs (20 to 45 atoms): 20 to 80 s each on 16 vCPUs (AMD EPYC).", "r²SCAN+rVV10 single point of a slab in our DFT code, 3 runs (20 to 45 atoms): 9 to 37 s each on 16 vCPUs (AMD EPYC)."]}